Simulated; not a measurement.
{"property": "local vibrational modes of a defect", "host": "zinc-blende GaSb", "formula": "GaSb", "defect": "a vacancy of Sb paired with an interstitial H", "symbol": "v_Sb–H_i", "charge": "0", "space_group_of_the_host": "F-43m", "series": ["Local modes of an interstitial H paired with another defect, in zinc-blende GaSb", "Local modes of v_Sb–H_i in zinc-blende GaSb, by charge", "Local modes of v_Sb–H_i(0) across hosts"], "method": "Every value is calculated by DFT, and not measured, in the plane-wave PAW program VASP 6.6.1, and is in the meta-GGA r²SCAN unless it's under another method's name. The cell has 64 sites, on the lattice of r²SCAN in our DFT code, with a shifted 2×2×2 k-mesh, a cutoff of 500 eV and the PAW files Ga_d_GW, H_GW and Sb_GW. Each run began with a rough one in PBEsol. The form and spin that it starts from were the lowest at this charge in HSE06, in a search of many sites, shapes and spins in our DFT code, on an earlier build, in which this charge is stable for some Fermi levels. That leaves out states whose carrier spreads into the host's bands. Such a search misses a lower form in about 4% of cases. r²SCAN relaxed that start, and moved the light atom (H#1) by ±0.02 Å along three axes. The other force constants began as the perfect supercell's in r²SCAN, with guessed springs for new bonds. Those that a local mode needs were then calculated, by further moves along it, until at least 95% of it lay along calculated moves. That analysis is by our own code. To compare methods, r²SCAN, the screened hybrid HSE06 and the GGAs PBEsol and RPBE were each set to relax the defect in a cell of 64 sites with one k-point, and to move it there along the highest of those modes, up to three (only the highest of a degenerate set), allowing for a small change in their shape. All keep that one lattice. Each method's own would change its values. A stretch's anharmonic levels solve Schrödinger's equation on r²SCAN's curve along that mode alone. That leaves out its coupling to bends, rotation and the neighbours' own motion, which matters most for H between two atoms or in a strong hydrogen bond. There is no dispersion term, spin–orbit coupling, temperature or zero-point expansion of the lattice.", "lab_check": "For modes of H, r²SCAN passed a check against 43 measured lines, mostly stretches, in Si, Ge, III–V and II–VI compounds and oxides. Taking the anharmonic fundamental where one is given, it was 3.3% off on average and 12% at worst, and its changes between defects in one host were 15% off, with the right sign in all 61 that were over 3%. Ten of those stretches have only a harmonic value, which was 5% too high on average. With the same anharmonic shifts, HSE06 was about 4% off (mostly too high), PBEsol 6% (mostly too low) and RPBE 3%. Over both H and heavier atoms, 45 isotope shifts were 4.6% off. Most of the measured lines were read in abstracts, reviews and tables, and no mode in a gap of the host's bands was among them.", "known_error": "No larger cell was tried in this host. In silicon, a cell of this size with this k-mesh mostly gave wavenumbers up to 3% lower than one of 216 sites, and another structure for H beside Pt or Ag. Harder PAW files at 950 eV changed 115 defects' modes by 0.5% on average and 7% at most. Moving every atom changed three defects' by at most 0.2%. A mode near a band's edge can count as local in one cell and not in another, and one can be missed if it's weakly localised, above all in a gap, or if it lies mostly on a displaced neighbour. Under 1,000 cm⁻¹ HSE06's values, which come from its forces, are now and then rough. ", "definitions": "A local mode here lies outside the perfect crystal's phonon bands (over 1% above their top, or in a gap and 2.5% clear of them), and has at least 30% of its kinetic energy on the light atoms and their neighbours. The defect's other atoms may have modes of their own, which are given apart, and only where they were calculated and lie over 2% above the bands. The point group is that of the atoms within about 3 Å of the defect, to 0.05 Å. Modes that it makes degenerate are given as one, at their mean, since the cell's shape and its k-points can split them, and can lower the point group too. Wavenumbers are harmonic unless they're called anharmonic, and are for each element's commonest isotope. Whether a mode shows in infrared absorption or Raman scattering isn't calculated. A light atom's force constants and own wavenumbers are with every other atom held, along its three principal axes, and aren't lines of a spectrum. Its quartiles are those of the wavenumbers among which its kinetic energy along that axis is shared once all atoms move. Inside the host's bands these are rough, since they rest mostly on the perfect crystal's force constants, and are no sharp lines. A small v is a vacancy.", "structure_in_r²SCAN": {"shape": "One H lies between the sites, with 1 Ga at 1.57 Å. A 4-fold site of Sb is empty, 1.14 Å from the H. Of the host's other atoms, these have drawn together: Ga–Ga from 4.34 to 2.88 Å.", "point_group": "Cs", "atoms_Å": {"H#1": "0.000 0.000 0.000", "Ga#2": "0.958 -0.796 0.958", "Ga#3": "0.431 2.361 -1.600", "Ga#4": "-1.604 2.361 0.433"}, "largest_force_left_eV/Å": 0.007}, "electrons_in_r²SCAN": {"net_spin_μB": 0, "least_gap_within_one_spin_at_the_k_point_eV": 0.5, "energies_of_other_net_spins_above_it_unrelaxed_with_64_sites_and_one_k_point_eV": {"2 μB": 0.99}}, "top_of_the_host's_phonon_bands_in_r²SCAN": "232 cm⁻¹, from the force constants of a perfect cell of 216 sites. Those lack the long-range field of the longest longitudinal optical waves, which may lie higher, or in a gap. Without that field a gap among the optical bands can also close, and a mode in it then isn't listed.", "local_modes": [{"r²SCAN_wavenumber_cm⁻¹": 1823, "degeneracy": 1, "lies": "685% above the host's phonon bands", "motion": "It mainly stretches Ga#2–H#1.", "shares_of_its_kinetic_energy": {"H#1": 0.99}, "moves_for_a_longest_of_1": {"H#1": "-0.60 0.52 -0.60"}, "changes_of_bonds_with_those_moves": {"H#1–Ga#2": 1.01}, "direction_of_H#1's_move": "4° from a ⟨111⟩ direction", "isotopes_in_r²SCAN": [{"change": "D in place of H at H#1", "wavenumber_cm⁻¹": 1298, "shift_cm⁻¹": -524.9, "ratio_of_H's_to_D's": 1.404}], "anharmonic_in_r²SCAN": {"fundamental_cm⁻¹": 1733, "change_from_the_harmonic_%": -4.9, "first_overtone_cm⁻¹": 3374, "fundamental_with_D_cm⁻¹": 1253, "ratio_of_H's_to_D's": 1.384, "change_in_Ga#2–H#1_in_Å_and_energy_in_eV": ["-0.347 1.325", "-0.174 0.245", "0.000 0.000", "0.174 0.139", "0.347 0.427", "0.521 0.742", "0.695 1.020"]}, "by_method_with_64_sites_and_one_k_point_cm⁻¹": {"r²SCAN": 1820, "HSE06": 1818, "PBEsol": 1694, "RPBE": 1721}, "methods'_range_as_%_of_their_mean": 7.1}, {"r²SCAN_wavenumber_cm⁻¹": 482, "degeneracy": 1, "lies": "108% above the host's phonon bands", "motion": "H#1 moves across its bond to Ga#2: a bend, or wag.", "shares_of_its_kinetic_energy": {"H#1": 0.98}, "moves_for_a_longest_of_1": {"H#1": "0.17 -0.66 -0.73"}, "direction_of_H#1's_move": "10° from a ⟨110⟩ direction", "isotopes_in_r²SCAN": [{"change": "D in place of H at H#1", "wavenumber_cm⁻¹": 345, "shift_cm⁻¹": -137.3, "ratio_of_H's_to_D's": 1.398}], "by_method_with_64_sites_and_one_k_point_cm⁻¹": {"r²SCAN": 469, "HSE06": 471, "PBEsol": 464, "RPBE": 456}, "methods'_range_as_%_of_their_mean": 3.1}, {"r²SCAN_wavenumber_cm⁻¹": 477, "degeneracy": 1, "lies": "106% above the host's phonon bands", "motion": "H#1 moves across its bond to Ga#2: a bend, or wag.", "shares_of_its_kinetic_energy": {"H#1": 0.98}, "moves_for_a_longest_of_1": {"H#1": "-0.78 -0.55 0.31"}, "direction_of_H#1's_move": "19° from a ⟨111⟩ direction", "isotopes_in_r²SCAN": [{"change": "D in place of H at H#1", "wavenumber_cm⁻¹": 342, "shift_cm⁻¹": -135.7, "ratio_of_H's_to_D's": 1.397}], "by_method_with_64_sites_and_one_k_point_cm⁻¹": {"r²SCAN": 484, "HSE06": 494, "PBEsol": 414, "RPBE": 422}, "methods'_range_as_%_of_their_mean": 17.7}], "light_atoms_in_r²SCAN": [{"atom": "H#1", "neighbours_Å": {"Ga#2": 1.572}, "principal_axes": [{"axis": "-0.60 0.52 -0.60", "force_constant_eV/Å²": 12.2, "own_wavenumber_cm⁻¹": 1811, "quartiles_cm⁻¹": [1820, 1820, 1820]}, {"axis": "-0.15 0.67 0.73", "force_constant_eV/Å²": 0.85, "own_wavenumber_cm⁻¹": 478, "quartiles_cm⁻¹": [480, 480, 480]}, {"axis": "0.78 0.53 -0.32", "force_constant_eV/Å²": 0.83, "own_wavenumber_cm⁻¹": 473, "quartiles_cm⁻¹": [480, 480, 480]}], "harmonic_zero_point_energy_saved_by_D_meV": 50}], "bonds_by_method_with_64_sites_and_one_k_point_Å": {"H#1–Ga#2": {"r²SCAN": 1.571, "HSE06": 1.574, "PBEsol": 1.591, "RPBE": 1.589}}, "host_crystal": {"primitive_cell_Å": ["3.0663 -3.0663 0.0000", "-3.0662 0.0000 -3.0659", "3.0663 3.0663 0.0000"], "supercell_matrices": {"64 sites": [[2, 4, 2], [2, 0, 2], [2, 0, -2]]}}, "run_times": ["r²SCAN relaxation, force constants and local modes, in VASP, in the small cell, on a 2×2×2 k-mesh (64 atoms): 5,989 s on 32 vCPUs (AMD EPYC).", "r²SCAN relaxation and displacements, in VASP, in the small cell (64 atoms): 3,541 s on 16 vCPUs (AMD EPYC).", "HSE06 relaxation and displacements, in VASP, in the small cell (64 atoms): 2,651 s on 32 vCPUs (AMD EPYC).", "PBEsol relaxation and displacements, in VASP, in the small cell (64 atoms): 960 s on 16 vCPUs (AMD EPYC).", "RPBE relaxation and displacements, in VASP, in the small cell (64 atoms): 794 s on 16 vCPUs (AMD EPYC).", "r²SCAN single point at another spin, in VASP, in the small cell (64 atoms): 134 s on 32 vCPUs (Intel Xeon)."]}